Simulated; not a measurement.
{"material": "amorphous As₁₆Te₈₄", "family": "chalcogenide glasses", "design": {"Ge": 0, "As": 16, "Sb": 0, "Si": 0, "Ga": 0, "chalcogens": {"Te": 100}}, "nominal_atomic_percent": {"As": 16, "Te": 84.0}, "method": "One small cell of this glass, which a learned potential quenched from the melt. r²SCAN-D3 in the DFT code relaxed the atoms without spin, in a cell whose volume the potential had set, and HSE06 was run on the result. A gap lies between a cell's highest filled and lowest empty levels at Γ. The gap without tail states leaves about four orbitals per hundred atoms out of each band. The formation energy is from the elements' crystals, with no correction. The quench is many orders of magnitude faster than any real melt's, and the glass has no hydrogen or pores, so a deposited film may be denser or lighter. This composition may crystallise or unmix when it is really melted. In tests r²SCAN-D3 lowered the potential's resting cells by 20 to 75 meV/atom, so the potential's structures are approximate.", "check_against_measurements": "None of these values has been checked against measurements.", "atoms_in_the_cell": {"As": 12, "Te": 65}, "shows_crystalline_order": false, "formation_energy_ev_per_atom": 0.122, "r2scan_gap_ev": 0.245, "r2scan_gap_without_tail_states_ev": 0.733, "hse06_gap_ev": 0.39, "hse06_gap_without_tail_states_ev": 0.978, "relaxation": {"converged": true, "steps": 33, "energy_change_ev": -4.602, "largest_force_left_ev_per_angstrom": 0.062}, "structure_from_the_learned_potential": {"cubic_cell_side_angstrom": 13.865, "positions_angstrom": {"As": [[6.051, 10.751, 3.027], [12.523, 0.317, 6.809], [1.693, 2.606, 3.003], [6.304, 7.207, 8.769], [3.052, 6.361, 1.776], [3.96, 11.634, 2.025], [8.245, 0.807, 12.594], [12.373, 13.523, 10.5], [12.731, 5.914, 6.964], [8.112, 0.045, 4.295], [10.279, 13.735, 13.772], [0.651, 4.329, 6.23]], "Te": [[12.099, 1.826, 12.128], [6.486, 8.795, 1.215], [10.69, 9.642, 9.154], [10.595, 0.016, 8.585], [7.36, 2.55, 8.164], [6.675, 5.444, 2.455], [7.004, 0.07, 6.731], [5.692, 5.855, 6.466], [8.019, 12.74, 10.791], [5.323, 2.12, 11.463], [8.614, 10.088, 13.582], [13.595, 4.736, 11.046], [10.874, 11.814, 11.975], [3.237, 11.199, 5.845], [12.131, 10.293, 1.917], [8.956, 8.316, 7.244], [12.151, 12.675, 3.356], [7.229, 6.337, 12.615], [0.44, 11.424, 13.601], [1.191, 8.218, 1.865], [2.807, 3.176, 10.826], [7.643, 10.84, 6.81], [0.736, 0.414, 1.754], [9.604, 2.21, 4.431], [1.611, 1.462, 13.08], [5.383, 13.183, 9.731], [13.282, 3.224, 4.201], [3.996, 13.389, 4.052], [3.898, 6.731, 9.809], [4.634, 9.158, 4.604], [11.174, 6.124, 11.266], [3.642, 1.866, 6.372], [5.815, 3.663, 13.862], [0.019, 11.984, 7.424], [0.093, 9.267, 11.83], [2.337, 6.005, 5.025], [8.896, 4.56, 6.933], [1.873, 8.989, 7.593], [9.539, 2.707, 11.284], [8.307, 8.537, 11.175], [11.975, 7.849, 13.313], [7.428, 5.123, 10.079], [9.841, 12.015, 4.997], [8.462, 12.446, 1.423], [1.858, 12.899, 11.614], [1.524, 4.319, 0.992], [4.439, 9.578, 13.128], [3.436, 6.994, 13.036], [0.33, 6.785, 9.027], [0.598, 8.142, 4.6], [2.79, 9.987, 10.103], [3.724, 4.267, 8.229], [2.543, 0.236, 8.406], [10.646, 5.06, 1.091], [9.622, 2.501, 1.682], [5.438, 10.474, 8.848], [7.584, 7.183, 4.633], [5.155, 1.588, 1.915], [11.375, 3.922, 8.076], [10.075, 8.624, 3.257], [11.371, 6.157, 3.522], [0.127, 1.866, 8.388], [12.104, 9.982, 6.728], [4.996, 13.125, 0.151], [5.326, 3.683, 4.154]]}}, "structure_relaxed_by_dft": {"cubic_cell_side_angstrom": 13.865, "positions_angstrom": {"As": [[5.794, 10.788, 2.937], [12.35, 0.474, 6.87], [1.733, 2.734, 2.774], [6.599, 7.493, 8.855], [3.231, 6.036, 1.515], [3.532, 11.656, 2.347], [8.216, 0.92, 12.876], [12.347, 13.807, 10.52], [12.358, 5.729, 6.327], [7.928, 13.252, 3.464], [10.27, 0.189, 0.184], [0.636, 4.386, 6.276]], "Te": [[12.053, 2.061, 12.113], [6.07, 8.625, 1.387], [10.11, 9.763, 9.792], [10.466, 0.338, 8.736], [7.287, 2.098, 8.488], [7.773, 4.92, 2.941], [6.581, 0.215, 6.512], [5.906, 5.886, 6.784], [8.248, 12.892, 11.063], [5.079, 2.267, 11.943], [9.069, 8.684, 13.772], [0.489, 5.983, 10.053], [10.974, 12.013, 12.046], [3.553, 11.419, 6.146], [12.861, 10.09, 2.256], [8.846, 8.391, 7.616], [11.881, 12.501, 3.249], [7.316, 5.894, 13.435], [0.151, 11.353, 13.36], [1.942, 8.348, 1.824], [2.626, 3.308, 10.972], [7.757, 11.694, 7.209], [0.625, 0.512, 1.746], [9.761, 1.248, 3.989], [1.269, 1.326, 12.954], [5.351, 13.079, 10.459], [13.556, 2.719, 4.418], [3.877, 13.608, 4.101], [3.286, 6.812, 9.164], [5.183, 9.367, 5.065], [11.4, 5.655, 10.401], [3.476, 2.498, 6.478], [5.434, 3.761, 0.321], [13.801, 12.098, 7.1], [0.401, 9.017, 11.757], [2.379, 5.813, 4.873], [8.428, 4.306, 7.298], [1.802, 9.406, 7.034], [9.382, 2.854, 11.465], [7.759, 9.393, 11.349], [11.633, 7.604, 12.959], [7.582, 5.646, 10.626], [9.623, 11.509, 4.735], [8.485, 12.272, 1.108], [1.678, 12.798, 11.37], [1.137, 4.54, 0.93], [4.542, 9.184, 12.961], [3.452, 6.589, 12.732], [13.176, 7.644, 7.946], [0.781, 8.105, 4.316], [2.51, 9.95, 10.058], [4.364, 4.271, 8.775], [2.509, 0.456, 8.126], [11.209, 5.145, 0.331], [9.542, 2.55, 1.592], [5.635, 10.689, 9.166], [7.912, 7.263, 4.601], [5.49, 1.206, 2.179], [11.392, 3.917, 8.168], [10.417, 8.276, 3.284], [11.748, 5.894, 2.985], [0.088, 1.859, 8.458], [11.675, 10.284, 6.917], [4.538, 12.993, 0.367], [5.944, 3.358, 4.382]]}}, "run_times": ["a learned potential's quench at 0.5 K/ps in LAMMPS, 4 melts to a run, 4 runs (400 atoms): 4,820 to 6,096 s each on 4 vCPUs (AMD EPYC).", "a learned potential's quench of 6 small cells in LAMMPS (77 atoms): 181 s on 4 vCPUs (AMD EPYC).", "r²SCAN-D3 relaxation, 6 runs (77 to 83 atoms): 286 to 780 s each on 16 vCPUs (Intel Xeon).", "r²SCAN-D3 single point, 6 runs (77 to 83 atoms): 12 to 41 s each on 16 vCPUs (Intel Xeon).", "HSE06 single point, 6 runs (77 to 83 atoms): 37 to 104 s each on 16 vCPUs (Intel Xeon)."]}